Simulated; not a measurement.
{"subject": "Segregation of Ni to the Σ5 (210)[001] symmetric tilt boundary of Al (fcc)", "series": ["Guests at the Σ5 (210)[001] symmetric tilt boundary of Al (fcc), in which the guest changes", "Ni at the grain boundaries of Al (fcc), in which the boundary changes", "Ni at the Σ5 (210)[001] symmetric tilt boundary of fcc metals, in which the host changes"], "method": "Plane-wave PAW r²SCAN, at a cutoff of 480 eV, with no spin–orbit coupling, zero-point energy or entropy. The periodic cell has 160 sites and one guest for every 0.89 nm² of the boundary, 8.9 Å from its images. Its size is fixed, and its second boundary, whose atoms are held, is 14.8 Å away. The learned potential PET-MAD proposed forms at the boundary from 20 starts. r²SCAN relaxed 7 of those forms, mostly the likeliest to be lowest. The perfect crystal, in a cell of 256 sites, was searched likewise. The starts had the guest both on sites and in holes, and an atom that it replaces goes to the perfect crystal. A guest beside a vacancy wasn't tried, and a large one may lie lower there. Relaxations ran to 0.015 eV/Å, looser than the program's default, on 4 k-points with a Gaussian smearing of 0.25 eV. Each energy is a single point on 21 k-points, at a smearing of 0.15 eV, with a search for lower electronic states, extrapolated to no smearing. In those the program solves a few k-points and interpolates to the rest, which isn't its default, and the search's trials take a coarser mesh. The other cells' meshes are about as dense. The other methods are such single points on r²SCAN's lowest structures, scaled to their own volume of Al: PBEsol (360 eV, lengths × 1.0048) and RPBE (360 eV, lengths × 1.0177). Neighbours are an element's atoms up to 1.25 times as far as its nearest. A Bader charge is left out where the program warned that the basins are ill-defined. A segregation energy is a form's energy less that of the guest's lowest form in the perfect crystal, so a negative one means that the boundary binds it. Whether the guest would dissolve or precipitate isn't tested.", "known_errors": "In our tests on 14 cases in metals, twice the area moved the lowest segregation energy by 0.04 eV on average (6% of the mean size, and at most 0.20 eV), and the change in the work of separation by 0.05 eV on average (5% of the mean size, and at most 0.39 eV). Harder searches on other potentials found a form over 0.05 eV lower, in the bulk or at the boundary, in none of 40 random cases, and on the faces in 1 of 40.", "lab_check": "This sort missed its lab check, of segregation energies in metals. Differences between guests' enthalpies in one metal were off by 0.43 eV, or 139% of their measured size. The median of three of our higher-energy boundaries stood for a polycrystal. Ours is the lowest site's energy at 0 K, while a measurement is made hot, and averages over many sites.", "clean_boundary": {"method": "r²SCAN", "crystal": "fcc", "sigma": 5, "disorientation_deg": 36.87, "energy_J_m2": 0.65, "excess_volume_A": 0.49, "work_of_separation_J_m2": 1.67, "roomiest_hole_radius_A": 2.34, "roomiest_hole_radius_in_the_bulk_A": 2.0, "repeat_in_coincidence_cells": 1, "found_by": "A search of 1,592 trials on interatomic potentials, ranked by the learned PET-MAD, varied the grains' slide, the boundary's number of atoms and its repeat, at the crystal's composition. r²SCAN relaxed the lowest candidates, and this is the lowest of those that ended soundly, or the simplest that ties with it."}, "doubts": ["Some of these results are doubtful; see the notes after them."], "in_the_perfect_crystal": [{"form": "in place of Al", "r²SCAN": {"site_without_the_guest": {"neighbours": "12 Al at a mean 2.82 Å", "Voronoi_volume_A3": 15.9}, "guest_to_neighbours_A": {"Al": [2.74, 2.74, 2.74, 2.74, 2.75, 2.75, 2.75, 2.75, 2.75, 2.76, 2.76, 2.76]}, "guest_Voronoi_volume_A3": 14.7, "largest_move_of_the_host_A": 0.08, "guest_Bader_charge_e": -1.09}}, {"form": "interstitial", "r²SCAN": {"nearest_site_of_the_clean_cell_A": 1.98, "guest_to_neighbours_A": {"Al": [2.25, 2.25, 2.26, 2.26, 2.26, 2.26]}, "guest_Voronoi_volume_A3": 11.4, "largest_move_of_the_host_A": 0.27, "guest_Bader_charge_e": -3.63, "above_the_lowest_eV": 1.17}}], "at_the_boundary": [{"form": "interstitial, on the plane", "such_places_per_nm2": 5.61, "r²SCAN": {"nearest_site_of_the_clean_cell_A": 2.25, "guest_to_neighbours_A": {"Al": [2.39, 2.39, 2.48, 2.48, 2.48, 2.48, 2.52, 2.67, 2.67]}, "guest_Voronoi_volume_A3": 12.4, "largest_move_of_the_host_A": 0.16, "segregation_energy_eV": -0.99}}, {"form": "in place of Al, 1.3 Å from the plane", "such_places_per_nm2": 11.21, "r²SCAN": {"site_without_the_guest": {"neighbours": "10 Al at a mean 2.80 Å", "Voronoi_volume_A3": 16.9}, "guest_off_that_site_A": 0.54, "guest_to_neighbours_A": {"Al": [2.43, 2.43, 2.5, 2.5, 2.5, 2.51, 2.58, 2.59, 2.59]}, "guest_Voronoi_volume_A3": 12.5, "largest_move_of_the_host_A": 0.92, "guest_Bader_charge_e": -3.53, "segregation_energy_eV": -0.6}}, {"form": "near a site of Al, whose atom it has pushed into a hole, 2.7 Å from the plane", "such_places_per_nm2": 11.21, "r²SCAN": {"site_without_the_guest": {"neighbours": "11 Al at a mean 2.85 Å", "Voronoi_volume_A3": 17.5}, "guest_off_that_site_A": 0.87, "guest_to_neighbours_A": {"Al": [2.34, 2.42, 2.43, 2.43, 2.43, 2.53, 2.53, 2.66, 2.67]}, "guest_Voronoi_volume_A3": 12.1, "largest_move_of_the_host_but_for_the_pushed_atom_A": 0.53, "segregation_energy_eV": -0.14}}, {"form": "interstitial, on the plane", "such_places_per_nm2": 5.61, "r²SCAN": {"nearest_site_of_the_clean_cell_A": 2.0, "guest_to_neighbours_A": {"Al": [2.32, 2.33, 2.34, 2.34, 2.35, 2.35]}, "guest_Voronoi_volume_A3": 13.5, "largest_move_of_the_host_A": 0.36, "segregation_energy_eV": -0.09}}, {"form": "in place of Al, 2.0 Å from the plane", "such_places_per_nm2": 11.21, "r²SCAN": {"site_without_the_guest": {"neighbours": "11 Al at a mean 2.85 Å", "Voronoi_volume_A3": 17.5}, "guest_off_that_site_A": 0.5, "guest_to_neighbours_A": {"Al": [2.46, 2.56, 2.57, 2.57, 2.57, 2.63, 2.64, 2.66, 2.71]}, "guest_Voronoi_volume_A3": 14.6, "largest_move_of_the_host_A": 0.36, "segregation_energy_eV": -0.08}}, {"form": "in place of Al, 3.8 Å from the plane (the tightest site)", "such_places_per_nm2": 11.21, "r²SCAN": {"site_without_the_guest": {"neighbours": "12 Al at a mean 2.82 Å", "Voronoi_volume_A3": 15.9}, "guest_to_neighbours_A": {"Al": [2.66, 2.67, 2.7, 2.71, 2.71, 2.71, 2.72, 2.75, 2.82, 2.83, 2.84, 2.85]}, "guest_Voronoi_volume_A3": 14.6, "largest_move_of_the_host_A": 0.12, "segregation_energy_eV": -0.01}}, {"form": "in place of Al, 0.6 Å from the plane (the roomiest site)", "such_places_per_nm2": 5.61, "r²SCAN": {"site_without_the_guest": {"neighbours": "12 Al at a mean 2.97 Å", "Voronoi_volume_A3": 19.2}, "guest_off_that_site_A": 0.81, "guest_to_neighbours_A": {"Al": [2.47, 2.48, 2.48, 2.55, 2.62, 2.63, 2.63, 2.68, 2.69]}, "guest_Voronoi_volume_A3": 14.4, "largest_move_of_the_host_A": 0.76, "segregation_energy_eV": 0.6}}], "lowest_form": {"segregation_energy_eV": {"r²SCAN": -0.99, "PBEsol": -1.0, "RPBE": -0.85}, "agreement": "The methods agree on the sign. In r²SCAN, PBEsol and RPBE the boundary binds the guest. They span 0.15 eV, or 15% of the largest."}, "cohesion": {"method": "The cell is parted at the weakest cut that was found for the clean boundary (others may be as weak) by 13 Å of vacuum, with a dipole correction, and relaxed. The change in the work of separation is the guest's energy on the faces less that in its lowest form at the boundary (Rice and Wang's measure), so a positive one strengthens it and a negative one embrittles it. This is ideal brittle parting, with no plasticity, and it matters only as far as the guest gathers there. r²SCAN relaxed 4 of the potential's forms on the faces.", "lab_check": "This sort passed its lab check, of the sign of a guest's effect on cohesion in metals. Most of those measurements are loose, and the size of the change is unchecked.", "with_the_guest_in_its_lowest_form_on_or_just_under_either_face": {"form": "added, in the outermost plane of a face", "r²SCAN": {"guest_to_neighbours_A": {"Al": [2.31, 2.37, 2.37, 2.42, 2.5, 2.5]}, "largest_move_of_the_host_A": 0.36, "guest_Bader_charge_e": -2.91, "change_in_work_function_eV": 0.03, "segregation_energy_eV": -0.07}, "change_in_work_of_separation_eV_per_guest": {"r²SCAN": 0.91, "PBEsol": 0.89, "RPBE": 0.74}, "at_this_coverage": {"r²SCAN": {"J_m2": 0.16, "percent_of_the_clean_work": 9.8}}, "agreement": "The methods agree on the sign. In r²SCAN, PBEsol and RPBE it raises the work of separation of the boundary. They span 0.17 eV, or 19% of the largest."}, "with_the_guest_left_where_that_cut_finds_it": "the same form"}, "structure": {"about": "The lowest form at the boundary, relaxed in r²SCAN, in Å, from the guest outwards. The boundary is normal to z.", "cell": [[9.987, 4.466, 0.0], [0.0, 8.932, 0.0], [0.0, 0.0, 29.565]], "atoms": "Ni 0.00 0.00 0.00; Al 0.00 1.12 -2.11; Al -0.01 1.14 2.10; Al 1.99 -0.70 1.29; Al -2.00 -0.70 1.29; Al 1.99 -0.72 -1.30; Al -1.99 -0.72 -1.30; Al 0.00 -2.52 -0.01; Al -1.86 1.91 0.00; Al 1.86 1.91 -0.01; Al 0.00 -1.59 2.96; Al 0.00 -1.62 -2.98; Al 0.00 3.79 -1.29; Al -0.01 3.81 1.27; Al 2.00 0.22 3.86; Al -2.01 0.22 3.86; Al 2.00 0.20 -3.87; Al -2.01 0.20 -3.87; Al 1.98 -3.34 2.00; Al -1.99 -3.34 2.00; Al 1.98 -3.36 -2.01; Al -1.99 -3.36 -2.00; Al 1.99 2.86 -2.91; Al 3.97 1.10 -1.92; Al -2.00 2.86 -2.91; Al 3.97 1.13 1.92; Al 1.99 2.89 2.90; Al -3.98 1.10 -1.93; Al -3.97 1.13 1.92; Al -2.00 2.89 2.90; Al -3.96 -2.46 0.00; Al 3.97 -2.46 0.00; Al -0.01 2.01 4.75; Al 0.00 1.99 -4.76; Al 4.01 -1.58 2.91; Al -4.02 -1.58 2.91; Al 4.01 -1.61 -2.92; Al -4.01 -1.60 -2.92; Al 3.98 3.79 -1.28; Al 3.98 3.82 1.27; Al 0.00 -0.69 5.62; Al 0.00 -0.70 -5.64; Al 2.00 -2.47 4.72; Al -2.01 -2.47 4.73; Al 2.00 -2.49 -4.74; Al -2.01 -2.49 -4.74; Al -0.01 -4.24 3.87; Al 0.00 -4.27 -3.88; Al 3.98 2.00 4.69; Al 3.99 1.98 -4.70; Al -3.99 1.98 -4.70; Al -3.99 2.00 4.69; Al -3.99 -5.11 1.27; Al -3.98 -5.14 -1.28; Al 1.99 1.11 6.50; Al -2.01 1.11 6.50; Al 2.00 1.10 -6.52; Al -2.01 1.10 -6.52; Al 3.99 -0.68 5.60; Al -4.00 -0.68 5.60; Al 4.00 -0.70 -5.62; Al -4.00 -0.70 -5.62; Al -4.01 -4.23 3.85; Al -4.01 -4.25 -3.86; Al 2.00 3.78 5.60; Al 2.00 3.77 -5.62; Al 4.00 4.69 -3.86; Al 4.00 4.71 3.85; Al -0.01 -3.36 6.51; Al -0.01 -3.37 -6.52; Al 1.99 -1.57 7.40; Al -2.01 -1.57 7.40; Al 1.99 -1.58 -7.42; Al -2.00 -1.58 -7.42; Al -2.01 -5.15 5.61; Al -2.01 -5.16 -5.62; Al -0.01 2.90 7.41; Al -0.01 2.89 -7.42; Al -0.01 0.22 8.29; Al -0.01 0.21 -8.31; Al -4.01 -3.35 6.50; Al -4.01 -3.36 -6.51; Al 3.99 2.90 7.39; Al 3.99 2.89 -7.40; Al 3.99 0.22 8.29; Al -4.00 0.22 8.29; Al 3.99 0.21 -8.31; Al -4.00 0.21 -8.31; Al 4.00 5.59 6.50; Al 4.00 5.57 -6.52; Al -0.01 -2.45 9.19; Al -0.01 -2.45 -9.20; Al -2.01 -4.25 8.29; Al -2.01 -4.25 -8.31; Al 1.99 2.01 9.18; Al -2.01 2.02 9.18; Al 1.99 2.01 -9.20; Al -2.01 2.01 -9.20; Al 1.99 4.68 8.29; Al 1.99 4.68 -8.31; Al 1.99 -0.66 10.08; Al -2.01 -0.66 10.08; Al 3.98 -2.45 9.19; Al 1.99 -0.66 -10.10; Al -4.01 -2.45 9.18; Al -2.01 -0.66 -10.10; Al 3.99 -2.45 -9.20; Al -4.00 -2.45 -9.20; Al -4.00 -6.03 7.39; Al -4.00 -6.04 -7.40; Al -0.01 3.80 10.08; Al -0.01 3.80 -10.11; Al -0.01 1.11 10.93; Al -0.01 1.11 -10.95; Al 3.98 3.80 10.07; Al 3.98 3.80 -10.10; Al 1.99 -3.36 10.94; Al -2.01 -3.36 10.94; Al 1.99 -3.36 -10.95; Al -2.01 -3.36 -10.96; Al 3.99 1.10 10.93; Al -4.00 1.11 10.93; Al 3.99 1.11 -10.95; Al -4.01 1.11 -10.95; Al -0.01 -1.54 11.87; Al -0.01 -1.54 -11.89; Al -4.01 -5.13 10.08; Al -4.01 -5.13 -10.10; Al 1.99 2.93 11.87; Al -2.01 2.92 11.87; Al 1.99 2.93 -11.90; Al -2.01 2.93 -11.89; Al 3.99 -1.54 11.87; Al -4.01 -1.54 11.87; Al 3.99 -1.54 -11.90; Al -4.00 -1.54 -11.90; Al 1.99 0.23 12.80; Al -2.01 0.23 12.80; Al 1.99 0.23 -12.83; Al -2.01 0.23 -12.83; Al -0.01 -4.24 12.80; Al -0.01 -4.24 -12.83; Al -0.01 2.02 13.50; Al -0.01 2.02 -13.52; Al 1.99 -2.44 13.50; Al -2.01 -2.44 13.50; Al 1.99 -2.44 -13.52; Al -2.01 -2.44 -13.52; Al -4.00 -4.24 12.80; Al -4.00 -4.24 -12.83; Al 3.99 4.69 12.80; Al 3.99 2.02 13.50; Al -4.00 2.02 13.50; Al 3.99 4.69 -12.83; Al 3.99 2.02 -13.52; Al -4.00 2.02 -13.52; Al -0.01 -0.62 14.77; Al 3.99 -0.62 14.77; Al -4.00 -0.62 14.77; Al 1.99 3.84 14.77; Al -2.01 -5.09 14.77"}, "notes_on_the_results": {"doubts": ["In our tests transition metals in aluminium still felt their images in cells of this size, so the values may be off by about 0.1 eV, which can be all of a weak binding."]}, "run_times": ["relaxations with the learned potential PET-MAD, which propose the guest's sites, 3 runs (160 to 256 atoms): 138 to 200 s each on 16 vCPUs (AMD EPYC, Intel Xeon).", "r²SCAN relaxation, 22 runs (159 to 257 atoms): 49 to 440 s each on 8 vCPUs (AMD EPYC, AMD EPYC 9755, Intel Xeon, Intel Xeon 6975P-C).", "r²SCAN single point, with a search for lower electronic states, in the DFT code, 7 runs (160 to 256 atoms): 194 to 351 s each on 32 vCPUs (AMD EPYC, Intel Xeon).", "r²SCAN single point, with a search for lower electronic states, in the DFT code, 5 runs (160 to 257 atoms): 28 to 38 s each on one H100.", "PBEsol stresses of the perfect crystal, for its lattice, in the DFT code (1 atoms): 4 s on 16 vCPUs (AMD EPYC).", "PBEsol single point, with a search for lower electronic states, in the DFT code, 4 runs (160 to 256 atoms): 14 to 19 s each on one H100.", "RPBE stresses of the perfect crystal, for its lattice, in the DFT code (1 atoms): 4 s on 16 vCPUs (AMD EPYC).", "RPBE single point, with a search for lower electronic states, in the DFT code, 4 runs (160 to 256 atoms): 17 to 26 s each on one H100.", "r²SCAN single point, with a search for lower electronic states, in the DFT code (160 atoms): 201 s on 16 vCPUs (AMD EPYC).", "PBEsol single point, with a search for lower electronic states, in the DFT code, 2 runs (160 to 161 atoms): 180 to 213 s each on 16 vCPUs (AMD EPYC 9755, Intel Xeon 6975P-C).", "RPBE single point, with a search for lower electronic states, in the DFT code, 2 runs (160 to 161 atoms): 188 to 190 s each on 16 vCPUs (AMD EPYC 9755, Intel Xeon 6975P-C).", "r²SCAN relaxation, in which at least one calculation stopped for want of memory, 2 runs: 491 to 677 s each on 8 vCPUs (AMD EPYC 9755, Intel Xeon 6975P-C).", "r²SCAN relaxation, 2 runs (160 to 161 atoms): 14 to 18 s each on one H100.", "r²SCAN single point, with a search for lower electronic states, in the DFT code, in which at least one calculation stopped for want of memory (160 atoms): 181 s on 16 vCPUs (AMD EPYC).", "r²SCAN single point, with a search for lower electronic states, in the DFT code (160 atoms): 26 s on one H200."]}